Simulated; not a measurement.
{"material": "F-43m BeS(110) on Pn-3m SiC₂N₄(110)", "family": "junctions of semiconductors and insulators", "design": {"substrate": "SiC2N4", "film": "BeS", "fit": 1}, "method": "One abrupt interface between two stoichiometric slabs in vacuum, at 0 K, with the film strained to the substrate. Indices are on the axes of each space group's standard setting. Each crystal was relaxed beforehand in r²SCAN+rVV10 in VASP. The learned potential PET-MAD ranked its faces and endings, and with D3 chose the arrangement, and but for magnetic metals and some other magnets set the film's thinning and inner displacements and each slab's far face, which DFT holds as they are. r²SCAN+rVV10 in our DFT code (PAW, 480 eV, dipole correction) relaxed up to 6 Å on each side of the interface, and the same atoms of each slab alone, for up to three pairs of endings. The values are those of the pair with the highest work of separation less the cost of its two cuts, which is the potential's less what the bare slabs gain in DFT. That pair's bare substrate is then looked up in a table, made once beforehand, of the slabs that this library's calculations relaxed for the same cut of that face. The lowest in the same cell and on the same k-mesh is taken, unless one on another mesh, or in a smaller cell that tiles this one, is clearly lower. Any with more paired anions is passed over. Here that gives none that is over 0.05 J/m² lower than the search's own. The bare film is the search's own, and may not be its lowest. The film is then joined to the relaxed bare substrate again, as it is wherever under 0.5 J/m² of work is left. On that build the new cell ends 0.15 J/m² below the first, so it's reported, and its positions from the learned potential are that placing's. The single points of both bare slabs are then that build's too, as are the bulk runs that line the slabs up. HSE06's edges are from an earlier build, and keep the places that they have there against the middle of r²SCAN+rVV10's gap. Band edges are those of the unstrained bulk crystals in HSE06, plus any spin–orbit shift, lined up by the atoms' potentials in each slab's middle, and followed to the interface along any field there.", "check_against_measurements": {"summary": "The valence offsets were compared with published measurements on 103 pairs, whatever face was measured, and the conduction offsets on 40, many of them derived from measured gaps. They were 0.91 and 0.93 eV off (root mean square). Half of the valence offsets were within 0.38 eV, but 19 missed by over 1 eV, and the worst by 3.9 eV. Sorted afterwards, those with a face that is said to be made neutral by a partly filled plane, or with a warning of a field, did no better than predicting no change, and those with a gap of over 6 eV were about 1.2 eV off. The work and the dipole are unchecked. About a fifth of the library was added after this comparison: most of its magnets, ordered alloys and semimetals, every crystal of over 24 atoms, and those with Pr, Nd or a noble gas.", "properties": {"valence offset": {"bar": "missed, with a mean error in a change of 0.92 eV, against a bar of 0.35 and 1.76 for predicting no change", "least_change_taken_as_resolved": "0.95 eV"}, "conduction offset": {"bar": "missed, with a mean error in a change of 0.70 eV, against a bar of 0.35 and 1.42 for predicting no change", "least_change_taken_as_resolved": "0.95 eV"}}}, "known_limit": "Our DFT code often warns that a k-mesh, which is shifted off Γ, lacks the crystal's symmetry. For 107 bulk crystals with that warning, the HSE06 gaps were within 0.1 eV of VASP's. Its effect on the slabs is untested.", "warnings": ["Nothing tests how far the two crystals would react in time, or whether this interface could be grown. Other faces, endings or oxygen contents can give very different values."], "caution": "Some of these results are doubtful; see the notes after them.", "substrate": {"formula": "SiC2N4", "space_group": "Pn-3m", "lattice_lengths_A": [6.639, 6.639, 6.639], "face": "(110)", "cells_in_the_ending": 1, "outer_planes_before_relaxing": "N, C at 1.0 Å, N at 2.0 Å (the cut goes through a plane of N₂, and leaves it partly filled, with N)", "on_the_relaxed_bare_face": "each element's outermost atom lies at a depth of 0.0 Å for N, 0.0 Å for C and 0.7 Å for Si", "hse06_gap_eV": 5.56, "r2scan_rvv10_gap_without_spin_orbit_coupling_eV": 4.79, "spin_orbit_coupling_included": false, "bare_ionisation_energy_eV": null, "bare_electron_affinity_eV": null}, "film": {"formula": "BeS", "space_group": "F-43m", "lattice_lengths_A": [4.865, 4.865, 4.865], "face": "(110)", "cells_in_the_ending": 1, "outer_planes_before_relaxing": "BeS, BeS at 1.7 Å", "on_the_relaxed_bare_face": "each element's outermost atom lies at a depth of 0.0 Å for S and 0.5 Å for Be", "note": "The lattice lengths are the unstrained crystal's, and the bare levels the strained film's.", "hse06_gap_eV": 4.08, "r2scan_rvv10_gap_without_spin_orbit_coupling_eV": 3.53, "spin_orbit_coupling_included": false, "bare_ionisation_energy_eV": 7.0, "bare_electron_affinity_eV": 2.92}, "fit": "4 cells of BeS(110) on 1 of SiC₂N₄(110), with [1-10] along [001], in 62.3 Å² and 144 atoms; the film is strained by −3.5% and −3.5% in the plane and +2.1% along its normal", "values": {"valence_offset_eV": null, "conduction_offset_eV": null, "work_of_separation_J_per_m2": null, "shortest_distance_across_A": 3.36, "interface_dipole_eV": null, "alignment": null}, "standard_errors": {}, "definitions": {"valence_offset_eV": "The film's valence edge less the substrate's.", "conduction_offset_eV": "The film's conduction edge less the substrate's.", "work_of_separation_J_per_m2": "The energy to part the interface into two relaxed slabs, with the film still strained.", "shortest_distance_across_A": "The shortest distance between an atom of the substrate and one of the film.", "interface_dipole_eV": "How far joining raises the film's levels against the substrate's, from where a common vacuum level puts them."}, "search": ["SiC₂N₄ ends, before relaxing and in one cell of its face, in N, C at 1.0 Å, N at 2.0 Å (the cut goes through a plane of N₂, and leaves it partly filled, with N)", "BeS ends, before relaxing and in one cell of its face, in BeS, BeS at 1.7 Å"], "other_endings": [], "bonding": "shortest distance across 3.36 Å (S–N, the film's atom first); contacts within 1.17 times their covalent radii and 0.7 Å of both atoms' shortest: none", "structure": {"cell_A": [[6.639, 0.0, 0.0], [0.0, 9.39, 0.0], [0.0, 0.0, 51.2]], "symbols": "N C N Si Si C C N N N N N N C C N N Si Si C C N N N N N N C C N N Si Si C C N N N N N N C C N N Si Si C C N N N N N C N Be S Be S Be S Be S Be S Be S Be S Be S Be S Be S Be S Be S Be S Be S Be S Be S Be S Be S Be S Be S Be S Be S Be S Be S Be S Be S Be S Be S Be S Be S Be S Be S Be S Be S Be S Be S Be S Be S Be S Be S Be S Be S Be S Be S", "substrate_atoms": 56, "positions_from_the_learned_potential_A": [[1.83, 4.97, 6.51], [1.46, 5.06, 7.63], [1.13, 5.14, 8.85], [6.59, 5.15, 9.96], [3.69, 0.44, 10.48], [4.73, 7.36, 10.09], [5.07, 2.67, 9.85], [3.88, 8.24, 10.33], [5.46, 6.46, 9.87], [4.66, 1.5, 9.73], [5.55, 3.74, 9.92], [2.43, 1.0, 11.39], [0.52, 5.23, 11.55], [1.7, 0.45, 12.21], [1.46, 4.98, 12.27], [0.97, 0.0, 13.02], [2.35, 4.69, 13.02], [0.0, 0.0, 14.38], [3.32, 4.69, 14.38], [4.98, 2.35, 14.38], [4.98, 7.04, 14.38], [4.29, 3.33, 14.38], [5.67, 1.37, 14.38], [4.29, 6.06, 14.38], [5.67, 8.02, 14.38], [2.35, 4.69, 15.75], [0.97, 0.0, 15.75], [1.66, 4.69, 16.73], [1.66, 0.0, 16.73], [0.97, 4.69, 17.71], [2.35, 0.0, 17.71], [0.0, 4.69, 19.08], [3.32, 0.0, 19.08], [4.98, 7.04, 19.08], [4.98, 2.35, 19.08], [4.29, 8.02, 19.08], [5.67, 6.06, 19.08], [4.29, 1.37, 19.08], [5.67, 3.33, 19.08], [2.36, 9.36, 20.46], [0.98, 4.7, 20.46], [1.42, 0.16, 21.18], [1.74, 5.31, 21.17], [0.46, 0.29, 21.89], [2.51, 5.9, 21.89], [6.3, 0.94, 23.23], [3.36, 5.35, 23.25], [4.85, 3.16, 22.82], [4.8, 7.86, 23.85], [4.68, 4.36, 22.83], [5.02, 1.96, 22.76], [4.11, 6.83, 23.87], [5.48, 8.88, 23.88], [0.83, 2.1, 23.94], [1.52, 3.13, 23.92], [2.21, 4.15, 23.96], [5.29, 8.61, 44.17], [0.31, 4.87, 44.69], [0.32, 5.91, 42.87], [5.3, 7.13, 42.79], [5.29, 8.27, 41.04], [0.32, 4.79, 41.08], [0.31, 5.92, 39.32], [5.29, 7.13, 39.32], [5.29, 8.27, 37.56], [0.31, 4.78, 37.56], [0.31, 5.92, 35.81], [5.29, 7.13, 35.81], [5.29, 8.27, 34.05], [0.31, 4.78, 34.05], [0.31, 5.92, 32.29], [5.29, 7.13, 32.29], [5.29, 8.27, 30.57], [0.31, 4.79, 30.53], [0.31, 5.91, 28.73], [5.29, 7.13, 28.81], [5.29, 8.59, 27.41], [0.31, 4.86, 26.91], [5.29, 3.91, 44.17], [0.31, 0.17, 44.69], [0.32, 1.22, 42.87], [5.3, 2.43, 42.79], [5.29, 3.58, 41.04], [0.32, 0.09, 41.08], [0.31, 1.22, 39.32], [5.29, 2.43, 39.32], [5.29, 3.57, 37.56], [0.31, 0.08, 37.56], [0.31, 1.22, 35.81], [5.29, 2.43, 35.81], [5.29, 3.57, 34.05], [0.31, 0.08, 34.05], [0.31, 1.22, 32.29], [5.29, 2.43, 32.29], [5.29, 3.58, 30.57], [0.31, 0.1, 30.53], [0.31, 1.22, 28.73], [5.29, 2.43, 28.81], [5.29, 3.89, 27.41], [0.31, 0.16, 26.91], [1.97, 8.61, 44.17], [3.63, 4.87, 44.69], [3.64, 5.91, 42.87], [1.98, 7.13, 42.79], [1.97, 8.27, 41.04], [3.63, 4.79, 41.08], [3.63, 5.92, 39.32], [1.97, 7.13, 39.32], [1.97, 8.27, 37.56], [3.63, 4.78, 37.56], [3.63, 5.92, 35.81], [1.97, 7.13, 35.81], [1.97, 8.27, 34.05], [3.63, 4.78, 34.05], [3.63, 5.92, 32.29], [1.97, 7.13, 32.29], [1.97, 8.27, 30.57], [3.63, 4.79, 30.53], [3.63, 5.91, 28.73], [1.97, 7.13, 28.81], [1.97, 8.59, 27.41], [3.63, 4.86, 26.91], [1.97, 3.91, 44.17], [3.63, 0.17, 44.69], [3.64, 1.22, 42.87], [1.98, 2.43, 42.79], [1.97, 3.58, 41.04], [3.63, 0.09, 41.08], [3.63, 1.22, 39.32], [1.97, 2.43, 39.32], [1.97, 3.57, 37.56], [3.63, 0.08, 37.56], [3.63, 1.22, 35.81], [1.97, 2.43, 35.81], [1.97, 3.57, 34.05], [3.63, 0.08, 34.05], [3.63, 1.22, 32.29], [1.97, 2.43, 32.29], [1.97, 3.58, 30.57], [3.63, 0.1, 30.53], [3.63, 1.22, 28.73], [1.97, 2.43, 28.81], [1.97, 3.89, 27.41], [3.63, 0.17, 26.91]], "relaxed_positions_A": [[1.83, 4.97, 6.51], [1.46, 5.06, 7.63], [1.13, 5.14, 8.85], [6.59, 5.15, 9.96], [3.69, 0.44, 10.48], [4.73, 7.36, 10.09], [5.07, 2.67, 9.85], [3.88, 8.24, 10.33], [5.46, 6.46, 9.87], [4.66, 1.5, 9.73], [5.55, 3.74, 9.92], [2.43, 1.0, 11.39], [0.52, 5.23, 11.55], [1.7, 0.45, 12.21], [1.46, 4.98, 12.27], [0.97, 0.0, 13.02], [2.35, 4.69, 13.02], [0.0, 0.0, 14.38], [3.32, 4.69, 14.38], [4.98, 2.35, 14.38], [4.98, 7.04, 14.38], [4.29, 3.33, 14.38], [5.67, 1.37, 14.38], [4.29, 6.06, 14.38], [5.67, 8.02, 14.38], [2.35, 4.69, 15.75], [0.97, 0.0, 15.75], [1.66, 4.69, 16.73], [1.66, 0.0, 16.73], [0.97, 4.69, 17.71], [2.35, 0.0, 17.71], [0.0, 4.69, 19.08], [3.32, 0.0, 19.08], [4.98, 7.04, 19.08], [4.98, 2.35, 19.08], [4.29, 8.02, 19.08], [5.67, 6.06, 19.08], [4.29, 1.37, 19.08], [5.67, 3.33, 19.08], [2.35, 9.36, 20.45], [0.98, 4.69, 20.46], [1.41, 0.14, 21.18], [1.74, 5.26, 21.18], [0.45, 0.25, 21.9], [2.52, 5.84, 21.91], [6.29, 0.87, 23.24], [3.36, 5.29, 23.28], [4.84, 3.09, 22.86], [4.79, 7.79, 23.85], [4.69, 4.3, 22.89], [5.0, 1.9, 22.8], [4.09, 6.78, 23.89], [5.48, 8.81, 23.88], [0.83, 2.03, 23.95], [1.52, 3.05, 23.92], [2.2, 4.08, 23.96], [5.3, 8.62, 44.15], [0.32, 4.88, 44.66], [0.32, 5.92, 42.85], [5.3, 7.14, 42.77], [5.3, 8.28, 41.02], [0.32, 4.8, 41.06], [0.32, 5.93, 39.29], [5.3, 7.14, 39.29], [5.3, 8.28, 37.54], [0.32, 4.79, 37.54], [0.32, 5.93, 35.78], [5.3, 7.14, 35.78], [5.3, 8.28, 34.02], [0.32, 4.79, 34.02], [0.32, 5.93, 32.27], [5.3, 7.14, 32.27], [5.3, 8.28, 30.54], [0.32, 4.8, 30.5], [0.32, 5.92, 28.7], [5.3, 7.13, 28.78], [5.3, 8.59, 27.37], [0.32, 4.87, 26.88], [5.3, 3.92, 44.15], [0.32, 0.18, 44.66], [0.32, 1.23, 42.85], [5.3, 2.44, 42.77], [5.3, 3.59, 41.02], [0.32, 0.1, 41.06], [0.32, 1.23, 39.29], [5.3, 2.44, 39.29], [5.3, 3.58, 37.54], [0.32, 0.09, 37.54], [0.32, 1.23, 35.78], [5.3, 2.44, 35.78], [5.3, 3.58, 34.02], [0.32, 0.09, 34.02], [0.32, 1.23, 32.27], [5.3, 2.44, 32.27], [5.3, 3.59, 30.54], [0.32, 0.1, 30.51], [0.32, 1.22, 28.7], [5.3, 2.44, 28.78], [5.31, 3.89, 27.38], [0.32, 0.17, 26.9], [1.98, 8.62, 44.15], [3.64, 4.88, 44.66], [3.64, 5.92, 42.85], [1.98, 7.14, 42.77], [1.98, 8.28, 41.02], [3.64, 4.8, 41.06], [3.64, 5.93, 39.29], [1.98, 7.14, 39.29], [1.98, 8.28, 37.54], [3.64, 4.79, 37.54], [3.64, 5.93, 35.78], [1.98, 7.14, 35.78], [1.98, 8.28, 34.02], [3.64, 4.79, 34.02], [3.64, 5.93, 32.27], [1.98, 7.14, 32.27], [1.98, 8.28, 30.54], [3.64, 4.8, 30.51], [3.64, 5.92, 28.7], [1.98, 7.13, 28.78], [1.99, 8.59, 27.37], [3.65, 4.86, 26.89], [1.98, 3.92, 44.15], [3.64, 0.18, 44.66], [3.64, 1.23, 42.85], [1.98, 2.44, 42.77], [1.98, 3.59, 41.02], [3.64, 0.1, 41.06], [3.64, 1.23, 39.29], [1.98, 2.44, 39.29], [1.98, 3.58, 37.54], [3.64, 0.09, 37.54], [3.64, 1.23, 35.78], [1.98, 2.44, 35.78], [1.98, 3.58, 34.02], [3.64, 0.09, 34.02], [3.64, 1.23, 32.27], [1.98, 2.44, 32.27], [1.98, 3.59, 30.54], [3.64, 0.1, 30.5], [3.64, 1.23, 28.69], [1.98, 2.44, 28.78], [1.98, 3.89, 27.36], [3.64, 0.17, 26.88]], "largest_force_eV_per_A": 0.172}, "notes_on_the_results": {"warnings": ["Alone, the slab of SiC₂N₄ has states deep in its gap, as a face that isn't fully reconstructed does. Its bare levels, the dipole and the work may therefore be far from a real surface's, and so may the line-up where the crystals hardly bond.", "The joined cell has rearranged, moving an atom of N in SiC₂N₄ by 4.0 Å, and another search could end elsewhere.", "Alone, the slab of SiC₂N₄ has rearranged, moving an atom of N by 4.1 Å, much as in the joined cell. Its bare levels are that slab's, and the work is measured against it.", "The comparison with measurements had each search's own bare slabs and joined cell, so it doesn't test a work that is found this way."], "why_null": "Values of bare_ionisation_energy_eV, bare_electron_affinity_eV, valence_offset_eV, conduction_offset_eV, work_of_separation_J_per_m2, interface_dipole_eV and alignment that aren't known to be sound are left out."}, "run_times": ["structure search with the learned potential PET-MAD and D3 (144 atoms): 434 s on 16 vCPUs (Intel Xeon).", "r²SCAN+rVV10 potentials and edges of a bulk crystal in our DFT code, 2 runs (2 to 14 atoms): 4 to 5 s each on 16 vCPUs (AMD EPYC).", "HSE06 band edges of a bulk crystal in our DFT code, 2 runs (2 to 14 atoms): 6 to 7 s each on 16 vCPUs (AMD EPYC).", "r²SCAN+rVV10 relaxation of a slab in our DFT code, 4 runs (56 to 144 atoms): 68 to 916 s each on 16 vCPUs (AMD EPYC).", "r²SCAN+rVV10 single point of a slab in our DFT code, 3 runs (56 to 144 atoms): 15 to 83 s each on 16 vCPUs (AMD EPYC, Intel Xeon).", "r²SCAN+rVV10 single point of a slab in our DFT code, 4 runs (56 to 144 atoms): 38 to 193 s each on 8 vCPUs (Intel Xeon).", "potentials and band edges of a bulk crystal in our DFT code, in r²SCAN+rVV10, 2 runs (2 to 14 atoms): 5 to 10 s each on 16 vCPUs (AMD EPYC, Intel Xeon).", "search of a film's placings with the learned potential PET-MAD and D3 (144 atoms): 108 s on 16 vCPUs (AMD EPYC).", "r²SCAN+rVV10 relaxation of a slab in our DFT code (144 atoms): 266 s on 16 vCPUs (Intel Xeon).", "HSE06 band edges of SiC₂N₄, at listed points and over the zone, in our DFT code (14 atoms): 13 s on 16 vCPUs (AMD EPYC).", "HSE06 band edges of BeS, at listed points and over the zone, in our DFT code (2 atoms): 8 s on 16 vCPUs (AMD EPYC)."]}